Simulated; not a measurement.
{"property": "cleavage with guests", "host": "Ru", "host_structure": "hcp", "plane": "(0 0 0 1)", "guest": "P on Ru sites", "coverage": "3.95 per nm², which is 1 in 4 of the plane's own cells", "series": ["The cleavage of hcp Ru on (0 0 0 1), with guests on Ru sites, 1 in 4 cells", "The cleavage of hcp Ru on (0 0 0 1), with P on Ru sites"], "definition": "The guests lie in an ordered sheet at the cut. The work of separation is the energy to part the crystal at a cut, per unit area, and so is the sum of the two new faces' energies. The rigid one moves the two sides apart with no atom relaxed, and the traction is its slope with the opening. The relaxed work's change for each guest is the guest's energy on the new face less that in the crystal, which is the segregation energy in Rice and Wang's theory of embrittlement. A negative one weakens the crystal. The number of guests is fixed, as in a fast fracture, and every cell is neutral. The relaxed work takes them from their lowest form in the crystal to their lowest on a face, and the rigid one parts the crystal as it has relaxed around them. The rigid values are those of one cut. The cut one layer further along, or one that leaves the guests on the other half, can be weaker. Other defects of the same atoms in the crystal, such as an interstitial guest beside a vacancy, weren't searched, and may be lower. The z axis is the plane's normal, so a slab's upper face is (0 0 0 1).", "method": "r²SCAN in VASP 6.6.1 (a patched build), on 32 sites that are 17.0 Å thick, in a cell of 5.41 × 5.41 Å at 60°, with about 12.5 Å of vacuum once they're apart. The learned potential PET-MAD ranked the plane's cuts, of which r²SCAN's lowest was taken, and searched the clean faces for a reconstruction in this cell. It then relaxed the guest from the faces' outermost Ru sites, and from each sort of Ru site in the crystal, in 22 relaxations. r²SCAN relaxed the lowest forms, and every value and structure here is DFT's. In the crystal the plane's lattice and the cell's lean were held, and its height relaxed on the coarser mesh, so the traction at no opening isn't quite zero. The guest was given no moment of its own in its relaxations. In the guest's relaxations, the host's own atoms were given moments only on a face whose clean form has some. Proposed forms in which a layer peels off, or a whole dense plane of a clean face slides onto other sites, were left out, since in a metastable crystal they begin another phase. The slab's middle, with 8 of its atoms, was held as in the crystal. The rest was relaxed on 25 k-points, and the energy is on 75 k-points, with Methfessel–Paxton smearing of 0.16 eV and, where its faces differ, a dipole correction. A relaxation had that only if the slab has a gap and its two vacuum levels differ by over 1 eV. The closed cell has the same points in the plane, and its cut was opened by lengthening its third vector, with fewer points along that as it opens, which can move the curve's tail by up to 3% of the work. All values are from plane waves to 600 eV and the PAW datasets Ru_sv_GW and P_h. Stresses were corrected for the basis's Pulay stress. Moments, parallel on each face, were tried on any d elements among the atoms that lose bonds. A magnetic state is given if it's over 4 meV lower, so where moments are just setting in, a traction can be too high by a few per cent of the peak. PBEsol, RPBE and r²SCAN+rVV10 repeated the key energies, and the traction at r²SCAN's peak, as single points on its structures, strained to their own lattices, but for r²SCAN+rVV10, which is on r²SCAN's. The other functionals had the starting moments of r²SCAN's magnetic states, and tried no others. Bader's charges are from critic2. Neighbours are listed out to 3.22 Å, or to 1.22 times the nearest one's distance if that is more, and gaps are those on the k-mesh. There is no spin–orbit coupling, zero-point motion or temperature.", "known_errors": "On the cases calculated so far, the main method missed its check against published measurements, most of them taken from abstracts or at second hand: against solutes' measured enthalpies of segregation to elements' surfaces, the sign was right in 63 of 69. The size was off by 85% (0.33 eV) at the median of 30, and typically 1.7 times the measured one, and the order was right in 87% of the pairs whose measurements differ by over 30%. In a few tests, a finer k-mesh, a thicker slab or single points in a second code, our DFT code, moved a guest's change in the relaxed work by about 0.01 eV, or under 1% of its cell's work. A harder search of 9 random cases moved none by over 0.01 eV. Those forms are included, but a face, or a guest on a site, may have a lower one too. The changes in the rigid work and the traction depend far more on the guest's form, and on how it lies to the cut: with N in AlN, two equally low forms give the first as 0.0 and −1.0 eV. ", "change_in_the_relaxed_work_eV_per_guest": {"r2SCAN": -1.77, "PBEsol": -1.71, "RPBE": -1.64, "r2SCAN+rVV10": -1.8}, "agreement_on_that_change": "The methods agree on the sign. They span 0.16 eV, or 9% of their mean size.", "change_in_the_relaxed_work_percent": {"r2SCAN": -19.6, "PBEsol": -17.9, "RPBE": -20.9, "r2SCAN+rVV10": -17.4}, "change_in_the_rigid_work_eV_per_guest": {"r2SCAN": -1.83, "PBEsol": -1.77, "RPBE": -1.68, "r2SCAN+rVV10": -1.89}, "change_in_the_peak_traction_percent": {"r2SCAN": -16.9, "PBEsol": -15.3, "RPBE": -17.1, "r2SCAN+rVV10": -16.3}, "agreement_on_the_traction's_change": "The methods agree on the sign. They span 1.8 percentage points, or 11% of their mean size.", "relaxed_work_of_separation_J_per_m2": {"with_guests": {"r2SCAN": 4.62, "PBEsol": 5.03, "RPBE": 3.85, "r2SCAN+rVV10": 5.39}, "clean": {"r2SCAN": 5.74, "PBEsol": 6.12, "RPBE": 4.87, "r2SCAN+rVV10": 6.53}}, "peak_traction_GPa": {"with_guests": {"r2SCAN": 32.9, "PBEsol": 35.6, "RPBE": 29.0, "r2SCAN+rVV10": 35.2}, "clean": {"r2SCAN": 39.6, "PBEsol": 42.1, "RPBE": 34.9, "r2SCAN+rVV10": 42.0}}, "cut": {"bonds_broken_in_the_cell": "12 Ru–Ru of 2.64 Å", "outermost_atoms": "4 Ru on both faces", "gap_between_its_atomic_planes_ang": 2.13}, "perfect_crystal_r2SCAN": {"space_group": "P6_3/mmc (194)", "conventional_cell_to_which_the_indices_refer": {"a_ang": 2.704, "c_ang": 4.26, "gamma": 120.0}, "atoms": [{"element": "Ru", "neighbours_ang": "6 Ru at 2.641, 6 Ru at 2.704", "bader_charge_e": 0.0}]}, "guest_in_the_crystal_r2SCAN": {"distance_from_the_cut's_middle_ang": 1.07, "neighbours_ang": "3 Ru at 2.489, 6 Ru at 2.640, 3 Ru at 2.920", "bader_charge_e": -0.25, "expansion_along_the_normal_on_the_coarser_mesh_ang": -0.05, "that_on_the_finer_mesh_estimated_from_its_remaining_stress_ang": 0.01, "starts_on_the_coarser_mesh": [{"start": "one of the search's", "energy_eV": 0.11, "distance_from_the_cut's_middle_ang": 1.05, "neighbours_ang": "6 Ru at 2.614, 6 Ru at 2.704"}, {"start": "one of the search's", "ended": "as the one given"}], "structure": {"cell_ang": [[5.408, 0.0, 0.0], [2.704, 4.684, 0.0], [0.0, 0.0, 16.991]], "atoms_ang": ["Ru -1.286 -0.793 1.119", "Ru -1.340 0.755 3.221", "Ru -1.336 -0.803 5.358", "Ru -1.340 0.755 7.477", "Ru -1.336 -0.803 9.596", "Ru -1.340 0.755 11.733", "Ru -1.286 -0.793 13.835", "Ru -0.027 1.576 1.119", "Ru 0.019 3.113 3.232", "Ru 0.007 1.537 5.358", "Ru 0.012 3.099 7.477", "Ru 0.007 1.537 9.596", "Ru 0.019 3.113 11.722", "Ru -0.027 1.576 13.835", "Ru 0.093 3.299 15.973", "Ru 1.364 -0.806 1.137", "Ru 1.346 0.753 3.232", "Ru 1.364 -0.806 5.343", "Ru 1.362 0.754 7.477", "Ru 1.364 -0.806 9.611", "Ru 1.346 0.753 11.722", "Ru 1.364 -0.806 13.817", "Ru 1.148 0.724 15.973", "Ru 2.700 1.482 1.119", "Ru 2.727 3.082 3.232", "Ru 2.717 1.531 5.358", "Ru 2.718 3.096 7.477", "Ru 2.717 1.531 9.596", "Ru 2.727 3.082 11.722", "Ru 2.700 1.482 13.835", "Ru 2.851 2.926 15.973", "P -1.340 0.755 15.973"]}}, "guest_on_a_face_r2SCAN": {"face": "upper", "height_over_the_host's_outermost_atom_ang": -0.04, "neighbours_ang": "3 Ru at 2.451, 3 Ru at 2.568, 3 Ru at 2.958", "bader_charge_e": -0.29, "work_function_eV": {"upper_face": 4.59, "lower_face": 4.98}, "starts_on_the_coarser_mesh": [{"start": "one of the search's", "ended": "as the one given"}], "structure": {"cell_ang": [[5.408, 0.0, 0.0], [2.704, 4.684, 0.0], [0.0, 0.0, 27.4]], "atoms_ang": ["Ru -1.349 -0.782 6.337", "Ru -1.351 0.780 8.385", "Ru -1.350 -0.782 10.515", "Ru -1.351 0.780 12.641", "Ru -1.351 -0.781 14.771", "Ru -1.351 0.780 16.884", "Ru -1.402 -0.770 19.004", "Ru 0.001 1.563 6.337", "Ru 0.000 3.122 8.376", "Ru 0.001 1.563 10.515", "Ru 0.001 3.122 12.641", "Ru 0.001 1.561 14.771", "Ru -0.017 3.112 16.887", "Ru 0.016 1.511 19.004", "Ru -0.127 2.904 21.094", "Ru 1.353 -0.781 6.340", "Ru 1.353 0.779 8.376", "Ru 1.353 -0.781 10.517", "Ru 1.353 0.780 12.641", "Ru 1.353 -0.781 14.771", "Ru 1.370 0.770 16.887", "Ru 1.353 -0.781 19.031", "Ru 1.606 0.778 21.094", "Ru 2.703 1.559 6.337", "Ru 2.706 3.123 8.376", "Ru 2.704 1.560 10.515", "Ru 2.705 3.122 12.641", "Ru 2.705 1.561 14.771", "Ru 2.706 3.143 16.887", "Ru 2.740 1.599 19.004", "Ru 2.580 3.342 21.094", "P -1.351 0.780 21.051"]}}, "clean_slab_r2SCAN": {"work_function_eV": 4.99, "largest_move_from_the_crystal's_sites_ang": 0.09}, "rigid_opening_with_guests_r2SCAN": {"columns": ["opening_ang", "energy_J_per_m2", "traction_GPa"], "rows": ["0 | 0.0 | -0.78", "0.25 | 0.402 | 27.4", "0.45 | 1.016 | 32.7", "0.5 | 1.18 | 32.9", "0.65 | 1.666 | 31.8", "0.9 | 2.408 | 27.3", "1.4 | 3.499 | 16.8", "2.2 | 4.346 | 6.08", "apart | 4.757 | –"]}, "rigid_opening_clean_r2SCAN": {"columns": ["opening_ang", "energy_J_per_m2", "traction_GPa"], "rows": ["0 | 0.0 | 0.15", "0.25 | 0.514 | 33.9", "0.45 | 1.261 | 39.5", "0.5 | 1.456 | 39.6", "0.65 | 2.04 | 38.6", "0.9 | 2.95 | 34.0", "1.4 | 4.334 | 21.6", "2.2 | 5.421 | 7.57", "apart | 5.916 | –"]}, "run_times": ["r²SCAN relaxation of the crystal, in VASP (2 atoms): 491 s on 16 vCPUs (AMD EPYC).", "a search of cuts and their faces on the learned potential PET-MAD (8 atoms): 147 s on 16 vCPUs (AMD EPYC).", "r²SCAN relaxation of a slab, in VASP (8 atoms): 353 s on 16 vCPUs (AMD EPYC).", "r²SCAN trial of moments, in VASP (8 atoms): 485 s on 16 vCPUs (AMD EPYC).", "r²SCAN relaxation of a slab, from a shake, in VASP (8 atoms): 817 s on 16 vCPUs (AMD EPYC).", "a search of faces in a wider cell on the learned potential PET-MAD (32 atoms): 318 s on 16 vCPUs (AMD EPYC).", "r²SCAN relaxation of a slab, in VASP, 2 runs (32 atoms): 569 to 1,523 s each on 32 vCPUs (AMD EPYC).", "r²SCAN trial of moments, in VASP (32 atoms): 3,075 s on 32 vCPUs (AMD EPYC).", "r²SCAN relaxation of a slab, from a shake, in VASP (32 atoms): 7,187 s on 32 vCPUs (AMD EPYC).", "a search of a guest's sites on the learned potential PET-MAD (32 atoms): 144 s on 16 vCPUs (AMD EPYC).", "r²SCAN single point of the closed cell, in VASP, 3 runs (32 atoms): 388 to 1,220 s each on 32 vCPUs (AMD EPYC, Intel Xeon).", "r²SCAN single point of a slab, in VASP, 4 runs (32 atoms): 1,122 to 5,126 s each on 32 vCPUs (AMD EPYC, Intel Xeon).", "r²SCAN single point of a partly opened cut, in VASP, 14 runs (32 atoms): 675 to 1,852 s each on 32 vCPUs (AMD EPYC, Intel Xeon).", "PBEsol relaxation of the crystal, in VASP (2 atoms): 73 s on 16 vCPUs (AMD EPYC).", "PBEsol single point of the closed cell, in VASP, 2 runs (32 atoms): 603 to 737 s each on 32 vCPUs (AMD EPYC).", "PBEsol single point of a slab, in VASP, 4 runs (32 atoms): 513 to 1,021 s each on 32 vCPUs (AMD EPYC, Intel Xeon).", "PBEsol single point of a partly opened cut, in VASP, 2 runs (32 atoms): 635 to 661 s each on 32 vCPUs (AMD EPYC, Intel Xeon).", "RPBE relaxation of the crystal, in VASP (2 atoms): 80 s on 16 vCPUs (AMD EPYC).", "RPBE single point of the closed cell, in VASP, 2 runs (32 atoms): 573 to 591 s each on 32 vCPUs (AMD EPYC, Intel Xeon).", "RPBE single point of a slab, in VASP, 4 runs (32 atoms): 513 to 1,115 s each on 32 vCPUs (AMD EPYC).", "RPBE single point of a partly opened cut, in VASP, 2 runs (32 atoms): 641 to 788 s each on 32 vCPUs (AMD EPYC).", "r²SCAN+rVV10 single point of the closed cell, in VASP, 2 runs (32 atoms): 766 to 1,374 s each on 32 vCPUs (AMD EPYC).", "r²SCAN+rVV10 single point of a slab, in VASP, 4 runs (32 atoms): 769 to 1,537 s each on 32 vCPUs (AMD EPYC).", "r²SCAN+rVV10 single point of a partly opened cut, in VASP, 2 runs (32 atoms): 1,291 to 1,373 s each on 32 vCPUs (AMD EPYC, Intel Xeon).", "r²SCAN relaxation of the crystal with its guest, in VASP, 2 runs (32 atoms): 1,290 to 1,333 s each on 32 vCPUs (AMD EPYC)."]}